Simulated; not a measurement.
{"subject": "Diffusion of As in place of Si, with one Si vacancy, along the (131) twin boundary of TiSi2 (C54)", "series": ["Vacancies, alone or with a guest, diffusing along the (131) twin boundary of TiSi2 (C54), in which the moving element changes", "Diffusion of As in place of Si, with one Si vacancy, along grain boundaries of TiSi2 (C54), in which the boundary changes"], "method": "Plane-wave PAW r²SCAN, at a cutoff of 390 eV, with no spin–orbit coupling, zero-point energy, tunnelling or entropy. The periodic cell has 144 sites and one defect, 8.3 Å from its images. Its size is fixed, as are the atoms at its second boundary, 13.7 Å away. The perfect crystal's cell has 96 sites, and meshes that are about as dense. A learned potential proposed the defect's forms and the hops between them, some of several atoms at once, within about 4.5 Å of the boundary. An optimiser of ours then relaxed on r²SCAN's forces the forms that might be lowest, and the forms and saddles of the lowest routes, aiming at 0.03 eV/Å, on 5 k-points and with a Gaussian smearing of 0.25 eV. Those runs had no spin. It passed by those of the host's hops that the potential, corrected by the case's DFT results, put about 0.3 eV or more under their route's top. Hops in which atoms pass from site to site in a ring round the cell, or that take an antisite about half its width from the rest of the defect, were left out. Each relaxed hop was traced from end to end, in steps that move no atom by more than about 1 Å, so a short one may have no points but its ends and its top. No frequencies were calculated. Each energy is a single point on 27 k-points, with a search for lower electronic states, extrapolated from a smearing of 0.15 eV. There the program solves a few k-points and interpolates to the rest, and the search's trials take a coarser mesh. The other methods are such single points on r²SCAN's deciding structures, on 27 k-points, scaled to their own volume of TiSi2: PBEsol (330 eV, lengths × 0.996) and RPBE (330 eV, lengths × 1.0114). Lengths, charges and moments are r²SCAN's. A route is a chain of hops that carries As on without end, at least partly along the named direction, and its migration barrier is its highest point over that defect's lowest form. A guest and its vacancy or extra atom travel together, within about half the cell's width, so routes on which they part are left out. Of the host's atoms only Si was sent from site to site, so forms and routes with antisites weren't sought, though any that turned up count. They could raise or lower the barrier. Each migration barrier counts from the lowest state in its own cell, so where the boundary binds the mover it can have a higher one than the crystal and still carry more.", "known_errors": "In random cases without a gap, a second search, twice as hard and on another potential, changed the easiest direction's value by 0.03 eV on average (2% of the mean value), and by over 0.1 eV in 4 of 32, and the other direction's by 0.02 eV on average (1% of the mean value), and by over 0.1 eV in 3 of 32. In tests, mostly of metals' grain boundaries, a new search in a cell of about twice the area changed the easiest direction's value by 0.15 eV on average (8% of the mean value), and by over 0.1 eV in 7 of 12, and the other direction's by 0.13 eV on average (6% of the mean value), and by over 0.1 eV in 3 of 11. One ordered boundary or interface at 0 K isn't a real one, which is more disordered and has many routes. ", "lab_check": "Too few measurements could be compared to pass or fail our migration barriers in conducting compounds. The mean error of r²SCAN was 1.56 eV for 3 loosely measured activation energies of guests in films of TiN (205% of their size, with all of ours too high). Such measurements disagree widely, and a film may have open gaps between its grains.", "clean_boundary": {"method": "r²SCAN", "crystal": "C54", "disorientation_deg": 66.71, "energy_J_m2": 0.543, "excess_volume_A": -0.03, "work_of_separation_J_m2": 3.09, "roomiest_hole_radius_A": 1.89, "roomiest_hole_radius_in_the_bulk_A": 1.74, "repeat_in_coincidence_cells": 1, "found_by": "A search of 1,175 trials on interatomic potentials, ranked by the learned PET-MAD, varied the grains' slide, the boundary's number of atoms and its repeat, at the crystal's composition. r²SCAN relaxed the lowest candidates, and this is the lowest of those that ended soundly, or the simplest that ties with it."}, "in_the_perfect_crystal": [{"defect": "As in place of Si, with one Si vacancy", "searched": {"PET-MAD": {"starts": 48, "forms": 20, "paths": 64}, "r²SCAN": {"forms": 6, "paths": 5, "further_tops_looked_at": 2}}, "forms": [{"form": "A", "As": {"neighbours_A": {"Ti": [2.53, 2.56, 2.64, 2.77, 2.8], "Si": [2.6, 2.69, 2.81, 2.91, 3.15, 3.17, 3.22, 3.28]}, "next_atom_beyond_those_A": 4.15, "Voronoi_volume_A3": 15.9, "from_the_nearest_Si_site_A": 0.07, "Bader_charge_e": -0.97}, "emptiest_Si_site_before_it_was_emptied": {"neighbours_A": {"Si": [2.52, 2.52, 2.67, 2.79, 2.79, 3.19, 3.19, 3.19, 3.19], "Ti": [2.55, 2.55, 2.74, 2.74, 2.78]}, "next_atom_beyond_those_A": 4.18, "Voronoi_volume_A3": 13.9}, "nearest_atom_to_that_site_now_A": 2.46, "As_to_that_A": 2.46, "over_the_lowest_form_eV": {"r²SCAN": 0.0}}, {"form": "B", "As": {"neighbours_A": {"Ti": [2.51, 2.55, 2.69, 2.72, 2.84], "Si": [2.53, 2.66, 2.79, 2.93, 3.13]}, "next_atom_beyond_those_A": 3.23, "Voronoi_volume_A3": 15.5, "from_the_nearest_Si_site_A": 0.14, "Bader_charge_e": -1.02}, "emptiest_Si_site_before_it_was_emptied": {"neighbours_A": {"Si": [2.52, 2.52, 2.67, 2.79, 2.79, 3.19, 3.19, 3.19, 3.19], "Ti": [2.55, 2.55, 2.74, 2.74, 2.78]}, "next_atom_beyond_those_A": 4.18, "Voronoi_volume_A3": 13.9}, "nearest_atom_to_that_site_now_A": 2.52, "As_to_that_A": 2.65, "over_the_lowest_form_eV": {"r²SCAN": 0.04}}, {"form": "C", "As": {"neighbours_A": {"Ti": [2.54, 2.54, 2.7, 2.73, 2.78], "Si": [2.59, 2.6, 2.76, 2.88, 2.89, 3.2, 3.22, 3.22, 3.23]}, "next_atom_beyond_those_A": 4.17, "Voronoi_volume_A3": 14.5, "from_the_nearest_Si_site_A": 0.02, "Bader_charge_e": -0.95}, "emptiest_Si_site_before_it_was_emptied": {"neighbours_A": {"Si": [2.52, 2.52, 2.67, 2.79, 2.79, 3.19, 3.19, 3.19, 3.19], "Ti": [2.55, 2.55, 2.74, 2.74, 2.78]}, "next_atom_beyond_those_A": 4.18, "Voronoi_volume_A3": 13.9}, "nearest_atom_to_that_site_now_A": 2.52, "As_to_that_A": 4.74, "over_the_lowest_form_eV": {"r²SCAN": 0.33}}, {"form": "D", "As": {"neighbours_A": {"Ti": [2.53, 2.53, 2.69, 2.7, 2.77], "Si": [2.61, 2.61, 2.73, 2.88, 2.88, 3.22, 3.22, 3.22, 3.22]}, "next_atom_beyond_those_A": 4.18, "Voronoi_volume_A3": 14.4, "from_the_nearest_Si_site_A": 0.01, "Bader_charge_e": -0.96}, "emptiest_Si_site_before_it_was_emptied": {"neighbours_A": {"Si": [2.52, 2.52, 2.67, 2.79, 2.79, 3.19, 3.19, 3.19, 3.19], "Ti": [2.55, 2.55, 2.74, 2.74, 2.78]}, "next_atom_beyond_those_A": 4.18, "Voronoi_volume_A3": 13.9}, "nearest_atom_to_that_site_now_A": 2.51, "As_to_that_A": 5.47, "over_the_lowest_form_eV": {"r²SCAN": 0.33}}], "main_hops": [{"hop": 1, "between_forms": ["B", "B"], "atoms_that_move_A": [["As", 2.52]], "As_at_the_top": {"neighbours_A": {"Si": [2.38, 2.51], "Ti": [2.53, 2.53, 2.56, 2.67]}, "next_atom_beyond_those_A": 3.24, "Voronoi_volume_A3": 17.1, "Bader_charge_e": -1.18}, "top_over_its_two_ends_eV": {"r²SCAN": [0.37, 0.37]}, "top_over_the_lowest_form_eV": {"r²SCAN": 0.41}}, {"hop": 2, "between_forms": ["one that isn't listed", "C"], "atoms_that_move_A": [["Si", 2.59]], "Si_at_the_top": {"neighbours_A": {"Si": [2.3, 2.4], "Ti": [2.5, 2.52, 2.55, 2.71]}, "next_atom_beyond_those_A": 3.16, "Voronoi_volume_A3": 16.7, "Bader_charge_e": -0.75}, "top_over_the_lowest_form_eV": {"r²SCAN": 0.62}}, {"hop": 3, "between_forms": ["D", "C"], "atoms_that_move_A": [["Si", 2.62]], "Si_at_the_top": {"neighbours_A": {"Si": [2.29, 2.4], "Ti": [2.5, 2.52, 2.55, 2.73]}, "next_atom_beyond_those_A": 3.14, "Voronoi_volume_A3": 16.7, "Bader_charge_e": -0.72}, "top_over_its_two_ends_eV": {"r²SCAN": [0.36, 0.37]}, "top_over_the_lowest_form_eV": {"r²SCAN": 0.7}}], "lowest_route_in_any_direction": {"hops_in_a_repeat": 18, "repeat_A": 4.78, "highest_hop": 3, "migration_barrier_eV": {"r²SCAN": 0.7, "PBEsol": 0.78, "RPBE": 0.7}}}], "at_the_boundary": [{"defect": "As in place of Si, with one Si vacancy", "searched": {"PET-MAD": {"starts": 292, "forms": 266, "paths": 584}, "r²SCAN": {"forms": 52, "paths": 35, "further_tops_looked_at": 45}}, "forms": [{"form": "A", "As": {"height_A": 1.59, "neighbours_A": {"Ti": [2.49, 2.56, 2.63, 2.7, 2.93, 3.04], "Si": [2.55, 2.8, 2.99, 3.08, 3.14]}, "next_atom_beyond_those_A": 3.35, "Voronoi_volume_A3": 16.4, "from_the_nearest_Si_site_A": 0.5, "Bader_charge_e": -1.05}, "emptiest_Si_site_before_it_was_emptied": {"height_A": 1.54, "neighbours_A": {"Si": [2.42, 2.61, 2.92, 2.94, 2.96], "Ti": [2.49, 2.51, 2.57, 2.62, 2.69]}, "next_atom_beyond_those_A": 3.13, "Voronoi_volume_A3": 14.0}, "nearest_atom_to_that_site_now_A": 1.99, "As_to_that_A": 1.99, "over_the_lowest_form_eV": {"r²SCAN": 0.0}}, {"form": "B", "As": {"height_A": 1.08, "neighbours_A": {"Ti": [2.5, 2.56, 2.58, 2.62, 2.68], "Si": [2.54, 2.59]}, "next_atom_beyond_those_A": 3.08, "Voronoi_volume_A3": 15.6, "from_the_nearest_Si_site_A": 0.11, "Bader_charge_e": -1.15}, "emptiest_Si_site_before_it_was_emptied": {"height_A": 0.4, "neighbours_A": {"Si": [2.51, 2.68, 2.72, 2.98, 3.13], "Ti": [2.52, 2.59, 2.6, 2.62, 2.71, 2.74]}, "next_atom_beyond_those_A": 3.17, "Voronoi_volume_A3": 14.1}, "nearest_atom_to_that_site_now_A": 2.41, "As_to_that_A": 2.41, "over_the_lowest_form_eV": {"r²SCAN": 0.06}}, {"form": "C", "As": {"height_A": 1.43, "neighbours_A": {"Ti": [2.48, 2.49, 2.53, 2.66, 2.68], "Si": [2.49, 2.78, 2.93, 2.99, 3.06]}, "next_atom_beyond_those_A": 3.12, "Voronoi_volume_A3": 14.6, "from_the_nearest_Si_site_A": 0.11, "Bader_charge_e": -1.09}, "emptiest_Si_site_before_it_was_emptied": {"height_A": 0.4, "neighbours_A": {"Si": [2.51, 2.68, 2.72, 2.98, 3.13], "Ti": [2.52, 2.59, 2.6, 2.62, 2.71, 2.74]}, "next_atom_beyond_those_A": 3.17, "Voronoi_volume_A3": 14.1}, "nearest_atom_to_that_site_now_A": 2.42, "As_to_that_A": 3.05, "over_the_lowest_form_eV": {"r²SCAN": 0.59}}, {"form": "D", "As": {"height_A": 4.17, "neighbours_A": {"Ti": [2.55, 2.56, 2.66, 2.73, 2.91], "Si": [2.62, 2.76, 2.76, 2.85, 2.91, 3.08, 3.25, 3.26]}, "next_atom_beyond_those_A": 4.17, "Voronoi_volume_A3": 15.5, "from_the_nearest_Si_site_A": 0.08, "Bader_charge_e": -0.89}, "emptiest_Si_site_before_it_was_emptied": {"height_A": 3.66, "neighbours_A": {"Si": [2.51, 2.53, 2.61, 2.64, 2.76], "Ti": [2.55, 2.57, 2.69, 2.77, 2.78]}, "next_atom_beyond_those_A": 3.17, "Voronoi_volume_A3": 13.7}, "nearest_atom_to_that_site_now_A": 2.37, "As_to_that_A": 2.45, "over_the_lowest_form_eV": {"r²SCAN": 1.02}}, {"form": "E", "As": {"height_A": 3.67, "neighbours_A": {"Ti": [2.56, 2.6, 2.67, 2.74, 2.78], "Si": [2.64, 2.65, 2.66, 2.92, 3.11, 3.22, 3.23, 3.31]}, "next_atom_beyond_those_A": 4.13, "Voronoi_volume_A3": 15.9, "from_the_nearest_Si_site_A": 0.09, "Bader_charge_e": -0.98}, "emptiest_Si_site_before_it_was_emptied": {"height_A": 4.16, "neighbours_A": {"Si": [2.51, 2.53, 2.77, 2.78, 2.78, 2.92, 3.15, 3.19, 3.21], "Ti": [2.55, 2.55, 2.74, 2.74, 2.83]}, "next_atom_beyond_those_A": 4.18, "Voronoi_volume_A3": 13.9}, "nearest_atom_to_that_site_now_A": 2.42, "As_to_that_A": 2.44, "over_the_lowest_form_eV": {"r²SCAN": 1.06}}, {"form": "F", "As": {"height_A": 3.65, "neighbours_A": {"Ti": [2.51, 2.52, 2.71, 2.71, 2.71], "Si": [2.6, 2.61, 2.73, 2.88, 2.9]}, "next_atom_beyond_those_A": 3.2, "Voronoi_volume_A3": 14.3, "from_the_nearest_Si_site_A": 0.1, "Bader_charge_e": -0.99}, "emptiest_Si_site_before_it_was_emptied": {"height_A": 1.42, "neighbours_A": {"Si": [2.44, 2.5, 2.53, 2.58], "Ti": [2.62, 2.63, 2.64, 2.68]}, "next_atom_beyond_those_A": 2.96, "Voronoi_volume_A3": 13.8}, "nearest_atom_to_that_site_now_A": 2.39, "As_to_that_A": 4.62, "over_the_lowest_form_eV": {"r²SCAN": 1.17}}, {"form": "G", "As": {"height_A": 3.67, "neighbours_A": {"Ti": [2.5, 2.52, 2.7, 2.75, 2.76], "Si": [2.6, 2.6, 2.72, 2.84, 2.86]}, "next_atom_beyond_those_A": 3.2, "Voronoi_volume_A3": 14.2, "from_the_nearest_Si_site_A": 0.11, "Bader_charge_e": -0.97}, "emptiest_Si_site_before_it_was_emptied": {"height_A": 1.75, "neighbours_A": {"Si": [2.44, 2.5, 2.56, 2.76, 2.84], "Ti": [2.55, 2.57, 2.66, 2.7, 2.9]}, "next_atom_beyond_those_A": 3.24, "Voronoi_volume_A3": 13.8}, "nearest_atom_to_that_site_now_A": 2.23, "As_to_that_A": 4.31, "over_the_lowest_form_eV": {"r²SCAN": 1.53}}], "main_hops": [{"hop": 1, "between_forms": ["one that isn't listed", "one that isn't listed"], "atoms_that_move_A": [["Si", 2.38], ["Si", 1.19]], "Si_at_the_top": {"height_A": 3.85, "neighbours_A": {"Ti": [2.44, 2.47], "Si": [2.59, 2.65, 2.66, 2.71, 2.78]}, "next_atom_beyond_those_A": 3.29, "Voronoi_volume_A3": 16.7, "Bader_charge_e": -0.35}, "top_over_the_lowest_form_eV": {"r²SCAN": 1.62}}, {"hop": 2, "between_forms": ["one that isn't listed", "one that isn't listed"], "atoms_that_move_A": [["As", 2.67]], "As_at_the_top": {"height_A": 0.51, "neighbours_A": {"Si": [2.37, 2.46, 2.47], "Ti": [2.5, 2.55, 2.78]}, "next_atom_beyond_those_A": 3.1, "Voronoi_volume_A3": 17.1, "Bader_charge_e": -1.11}, "top_over_the_lowest_form_eV": {"r²SCAN": 1.66}}, {"hop": 3, "between_forms": ["one that isn't listed", "one that isn't listed"], "atoms_that_move_A": [["Si", 2.97]], "Si_at_the_top": {"height_A": 0.04, "neighbours_A": {"Si": [2.31, 2.34, 2.54, 2.81], "Ti": [2.67, 2.69]}, "next_atom_beyond_those_A": 3.04, "Voronoi_volume_A3": 17.2, "Bader_charge_e": -0.44}, "top_over_the_lowest_form_eV": {"r²SCAN": 1.68}}, {"hop": 4, "between_forms": ["A", "C"], "atoms_that_move_A": [["Si", 2.86], ["As", 2.0]], "As_at_the_top": {"height_A": 1.52, "neighbours_A": {"Si": [2.33, 2.67], "Ti": [2.51, 2.54, 2.59, 2.6, 2.67]}, "next_atom_beyond_those_A": 2.96, "Voronoi_volume_A3": 14.3, "Bader_charge_e": -1.21}, "top_over_its_two_ends_eV": {"r²SCAN": [1.69, 1.1]}, "top_over_the_lowest_form_eV": {"r²SCAN": 1.69}}, {"hop": 5, "between_forms": ["D", "E"], "atoms_that_move_A": [["As", 2.36]], "As_at_the_top": {"height_A": 4.16, "neighbours_A": {"Ti": [2.42, 2.51], "Si": [2.49, 2.59, 2.66]}, "next_atom_beyond_those_A": 2.96, "Voronoi_volume_A3": 17.6, "Bader_charge_e": -0.75}, "top_over_its_two_ends_eV": {"r²SCAN": [0.74, 0.7]}, "top_over_the_lowest_form_eV": {"r²SCAN": 1.75}}, {"hop": 6, "between_forms": ["one that isn't listed", "one that isn't listed"], "atoms_that_move_A": [["Si", 2.47], ["Si", 1.16]], "Si_at_the_top": {"height_A": 3.93, "neighbours_A": {"Si": [2.42, 2.53, 2.7, 2.93], "Ti": [2.49, 2.5, 2.98], "As": [2.98]}, "next_atom_beyond_those_A": 3.27, "Voronoi_volume_A3": 17.0, "Bader_charge_e": -0.38}, "top_over_the_lowest_form_eV": {"r²SCAN": 1.78}}, {"hop": 7, "between_forms": ["one that isn't listed", "one that isn't listed"], "atoms_that_move_A": [["Si", 2.45]], "Si_at_the_top": {"height_A": 1.77, "neighbours_A": {"Si": [2.48, 2.56], "Ti": [2.48, 2.49], "As": [2.73]}, "next_atom_beyond_those_A": 3.03, "Voronoi_volume_A3": 17.9, "Bader_charge_e": -0.36}, "top_over_the_lowest_form_eV": {"r²SCAN": 1.83}}, {"hop": 8, "between_forms": ["F", "G"], "atoms_that_move_A": [["Si", 2.26]], "Si_at_the_top": {"height_A": 1.34, "neighbours_A": {"Si": [2.39, 2.78, 2.85, 2.97, 2.99], "Ti": [2.45, 2.52, 2.95]}, "next_atom_beyond_those_A": 3.45, "Voronoi_volume_A3": 17.8, "Bader_charge_e": -0.42}, "top_over_its_two_ends_eV": {"r²SCAN": [0.66, 0.3]}, "top_over_the_lowest_form_eV": {"r²SCAN": 1.83}}], "lowest_route_along_[10-1]": {"hops_in_a_repeat": 20, "repeat_A": {"[10-1]": 4.88, "normal to [10-1]": 0.0}, "highest_hop": 4, "migration_barrier_eV": {"r²SCAN": 1.69, "PBEsol": 1.63, "RPBE": 1.56}}, "lowest_route_along_the_normal_to_[10-1]": {"hops_in_a_repeat": 33, "repeat_A": {"[10-1]": 3.51, "normal to [10-1]": 7.48}, "highest_hop": 8, "migration_barrier_eV": {"r²SCAN": 1.83, "PBEsol": 1.68, "RPBE": 1.61}}}], "result": {"in the perfect crystal": {"migration_barrier_eV": {"r²SCAN": 0.7, "PBEsol": 0.78, "RPBE": 0.7}}, "along [10-1]": {"migration_barrier_eV": {"r²SCAN": 1.69, "PBEsol": 1.63, "RPBE": 1.56}}, "along the normal to [10-1]": {"migration_barrier_eV": {"r²SCAN": 1.83, "PBEsol": 1.68, "RPBE": 1.61}}, "segregation_energy_eV_negative_if_bound": {"r²SCAN": -1.3, "PBEsol": -1.24, "RPBE": -1.18}, "easiest_top_over_the_lowest_state_in_the_perfect_crystal_eV": {"r²SCAN": 0.39, "PBEsol": 0.39, "RPBE": 0.38}, "easiest_direction_less_the_perfect_crystal_eV": {"r²SCAN": 0.99, "PBEsol": 0.85, "RPBE": 0.86}, "agreement": "The methods agree on the sign. In r²SCAN, PBEsol and RPBE the migration barrier is higher along the boundary. They span 0.14 eV, or 14% of the largest.", "with_the_segregation_energy_counted": {"about": "That difference plus the segregation energy is the change in the activation energy of the flux that this defect carries, while it's dilute and in equilibrium with the perfect crystal. A strongly bound one soon fills its sites, and then gains less. Another defect may carry more.", "easiest_direction_less_the_perfect_crystal_eV": {"r²SCAN": -0.31, "PBEsol": -0.39, "RPBE": -0.32}, "agreement": "The methods agree on the sign. In r²SCAN, PBEsol and RPBE that flux has a lower activation energy along the boundary. They span 0.08 eV, or 21% of the largest."}, "log10_rates": {"about": "The common logarithm of (kT/h) exp(−E/kT), per second, with that migration barrier as E. The prefactor is assumed, and entropies and correlation are left out, so it may be off by a few powers of ten. It's for a defect that is already there.", "at_100_C": {"easiest direction": {"r²SCAN": -9.9, "PBEsol": -9.1, "RPBE": -8.2, "spread": 1.7}, "perfect crystal": {"r²SCAN": 3.4, "PBEsol": 2.4, "RPBE": 3.4, "spread": 1.0}}, "at_400_C": {"easiest direction": {"r²SCAN": 0.5, "PBEsol": 0.9, "RPBE": 1.5, "spread": 1.0}, "perfect crystal": {"r²SCAN": 7.9, "PBEsol": 7.3, "RPBE": 7.9, "spread": 0.6}}}}, "structures": {"of": "As in place of Si, with one Si vacancy, at the boundary, relaxed in r²SCAN", "cell_A": [[6.2638, 7.4844, 0.0], [-3.5063, 7.4844, 0.0], [0.0, 0.0, 27.4326]], "boundary_at_z_A": 13.72, "symbols": "Ti Ti Ti Ti Ti Ti Ti Ti Si Si Si Si Si Si Si Si Si Si Si Si Si Si Si Si Ti Ti Ti Ti Ti Ti Ti Ti Ti Ti Ti Ti Ti Ti Ti Ti Ti Ti Ti Ti Ti Ti Ti Ti Ti Ti Ti Ti Ti Ti Ti Ti Ti Ti Ti Ti Ti Ti Ti Ti Si Si Si Si Si Si Si Si Si Si Si Si Si Si Si Si Si Si Si Si Si Si Si Si Si Si Si Si Si Si Si Si Si Si Si Si Si Si Si Si Si Si Si Si Si Si Si Si Si Si Si Si Si Si Si Si Si Si Si Si Si Si Si Si Si Si Si Si Si Si Si Si Si Si Si Si Si Si As", "lowest_form_A": [[1.4, 2.96, 0.41], [2.74, 5.87, 0.96], [4.99, 6.91, 25.63], [3.79, 4.06, 26.09], [2.78, 10.45, 0.41], [4.12, 13.36, 0.96], [6.37, 14.4, 25.63], [5.17, 11.55, 26.09], [5.22, 5.35, 0.4], [2.6, 0.58, 0.45], [0.2, 0.77, 0.92], [3.83, 3.39, 1.12], [1.33, 4.38, 25.55], [2.51, 1.89, 25.68], [2.54, 6.44, 25.9], [4.92, 1.69, 26.01], [6.6, 12.84, 0.4], [3.98, 8.06, 0.45], [1.58, 8.26, 0.92], [5.21, 10.88, 1.12], [2.71, 11.86, 25.55], [3.89, 9.37, 25.68], [3.92, 13.92, 25.9], [6.3, 9.17, 26.01], [5.13, 6.97, 2.63], [5.02, 2.37, 3.24], [2.58, 3.51, 5.0], [3.85, 6.37, 5.55], [0.03, 0.01, 7.26], [1.3, 2.88, 7.87], [3.74, 4.0, 9.56], [5.0, 6.86, 10.15], [1.2, 0.54, 11.94], [2.42, 3.48, 12.38], [4.89, 4.53, 14.14], [3.6, 1.68, 14.59], [1.15, 0.53, 16.35], [1.26, 5.15, 16.92], [3.69, 3.98, 18.7], [2.42, 1.12, 19.24], [6.22, 7.47, 20.98], [4.96, 4.6, 21.54], [2.51, 3.46, 23.24], [1.23, 0.6, 23.86], [6.5, 14.45, 2.63], [6.4, 9.85, 3.24], [3.96, 10.99, 4.99], [5.22, 13.86, 5.55], [1.41, 7.5, 7.28], [2.67, 10.36, 7.87], [5.13, 11.5, 9.54], [6.38, 14.34, 10.13], [2.61, 8.04, 11.96], [3.8, 10.91, 12.37], [6.27, 12.0, 14.13], [4.98, 9.13, 14.64], [2.54, 8.0, 16.36], [2.64, 12.62, 16.93], [5.07, 11.47, 18.69], [3.8, 8.6, 19.24], [7.6, 14.95, 20.98], [6.34, 12.09, 21.54], [3.89, 10.95, 23.24], [2.61, 8.09, 23.86], [2.57, 1.94, 2.67], [1.44, 4.5, 2.73], [3.88, 4.82, 3.24], [2.68, 7.36, 3.3], [1.4, 5.98, 4.97], [3.76, 1.03, 5.02], [1.31, 1.36, 5.52], [5.03, 3.88, 5.58], [3.74, 2.48, 7.23], [2.57, 5.02, 7.3], [5.01, 5.36, 7.81], [2.47, 0.42, 7.9], [2.57, 6.49, 9.53], [4.9, 1.5, 9.62], [2.48, 1.84, 10.17], [1.29, 4.4, 10.15], [3.71, 5.62, 11.98], [1.27, 5.84, 12.26], [1.14, 2.1, 14.12], [3.72, 6.93, 14.18], [6.12, 6.75, 14.59], [2.45, 4.14, 14.83], [3.72, 5.55, 16.38], [4.83, 3.0, 16.45], [2.41, 2.67, 16.92], [3.6, 0.16, 16.97], [4.86, 1.51, 18.67], [2.51, 6.46, 18.72], [4.96, 6.13, 19.21], [1.24, 3.6, 19.27], [2.52, 5.0, 20.92], [3.68, 2.46, 21.0], [1.24, 2.12, 21.5], [3.78, 7.08, 21.57], [3.67, 0.98, 23.24], [1.36, 5.95, 23.27], [3.81, 5.59, 23.77], [4.95, 3.08, 23.83], [3.95, 9.43, 2.67], [2.82, 11.98, 2.73], [5.26, 12.31, 3.24], [4.06, 14.85, 3.3], [2.78, 13.46, 4.97], [5.14, 8.51, 5.02], [2.69, 8.84, 5.52], [6.4, 11.38, 5.58], [5.12, 9.97, 7.23], [3.95, 12.51, 7.3], [6.39, 12.85, 7.8], [3.85, 7.89, 7.88], [3.95, 13.98, 9.54], [6.29, 8.99, 9.59], [3.83, 9.34, 10.06], [2.7, 11.92, 10.12], [6.26, 10.56, 11.88], [5.11, 13.12, 11.99], [5.04, 8.48, 12.16], [2.68, 13.25, 12.26], [2.52, 9.6, 14.26], [5.09, 14.46, 14.14], [7.48, 14.28, 14.52], [3.84, 11.63, 14.81], [5.09, 13.07, 16.34], [6.23, 10.5, 16.44], [3.79, 10.15, 16.93], [4.99, 7.62, 17.0], [6.24, 8.99, 18.67], [3.89, 13.95, 18.71], [6.34, 13.61, 19.21], [2.62, 11.08, 19.28], [3.9, 12.48, 20.92], [5.06, 9.94, 21.0], [2.62, 9.6, 21.51], [5.16, 14.56, 21.57], [5.05, 8.47, 23.24], [2.74, 13.44, 23.27], [5.19, 13.08, 23.77], [6.33, 10.56, 23.83], [4.78, 2.73, 12.12]], "top_of_the_easiest_route_A": [[1.4, 2.96, 0.41], [2.74, 5.87, 0.96], [4.99, 6.91, 25.63], [3.79, 4.06, 26.09], [2.78, 10.45, 0.41], [4.12, 13.36, 0.96], [6.37, 14.4, 25.63], [5.17, 11.55, 26.09], [5.22, 5.35, 0.4], [2.6, 0.58, 0.45], [0.2, 0.77, 0.92], [3.83, 3.39, 1.12], [1.33, 4.38, 25.55], [2.51, 1.89, 25.68], [2.54, 6.44, 25.9], [4.92, 1.69, 26.01], [6.6, 12.84, 0.4], [3.98, 8.06, 0.45], [1.58, 8.26, 0.92], [5.21, 10.88, 1.12], [2.71, 11.86, 25.55], [3.89, 9.37, 25.68], [3.92, 13.92, 25.9], [6.3, 9.17, 26.01], [5.14, 6.97, 2.62], [5.04, 2.37, 3.23], [2.61, 3.51, 4.98], [3.87, 6.38, 5.53], [0.07, 0.02, 7.26], [1.33, 2.89, 7.83], [3.78, 4.03, 9.52], [5.05, 6.87, 10.16], [1.27, 0.52, 11.87], [2.52, 3.38, 12.42], [4.82, 4.61, 14.2], [3.48, 1.6, 14.71], [1.12, 0.52, 16.36], [1.21, 5.13, 16.97], [3.66, 3.98, 18.7], [2.39, 1.1, 19.27], [6.2, 7.46, 20.99], [4.94, 4.59, 21.55], [2.5, 3.46, 23.25], [1.22, 0.6, 23.87], [6.52, 14.45, 2.62], [6.41, 9.86, 3.23], [3.98, 11.0, 4.99], [5.25, 13.86, 5.53], [1.45, 7.5, 7.26], [2.71, 10.38, 7.83], [5.18, 11.5, 9.52], [6.44, 14.37, 10.15], [2.67, 7.98, 11.87], [3.9, 10.89, 12.32], [6.23, 11.99, 14.14], [4.9, 9.15, 14.69], [2.48, 7.99, 16.37], [2.58, 12.61, 16.95], [5.03, 11.45, 18.71], [3.76, 8.6, 19.25], [7.58, 14.95, 20.99], [6.32, 12.08, 21.55], [3.88, 10.94, 23.25], [2.6, 8.09, 23.87], [2.58, 1.94, 2.66], [1.45, 4.5, 2.73], [3.89, 4.83, 3.23], [2.69, 7.36, 3.29], [1.43, 5.99, 4.96], [3.78, 1.03, 5.01], [1.34, 1.37, 5.5], [5.05, 3.9, 5.56], [3.77, 2.49, 7.2], [2.61, 5.03, 7.28], [5.06, 5.38, 7.8], [2.51, 0.41, 7.86], [2.62, 6.49, 9.52], [4.93, 1.54, 9.51], [2.48, 1.92, 10.02], [1.35, 4.4, 10.12], [3.8, 5.52, 11.97], [1.37, 5.72, 12.33], [1.03, 2.08, 14.13], [3.65, 6.96, 14.17], [6.05, 6.76, 14.63], [2.4, 4.08, 14.88], [3.65, 5.57, 16.39], [4.82, 2.97, 16.4], [2.37, 2.65, 16.96], [3.55, 0.11, 17.04], [4.83, 1.51, 18.68], [2.48, 6.46, 18.74], [4.92, 6.12, 19.23], [1.21, 3.59, 19.29], [2.49, 4.99, 20.94], [3.66, 2.45, 21.01], [1.22, 2.11, 21.52], [3.76, 7.07, 21.58], [3.66, 0.98, 23.25], [1.35, 5.95, 23.28], [3.8, 5.59, 23.77], [4.94, 3.07, 23.84], [3.96, 9.43, 2.66], [2.83, 11.98, 2.73], [5.27, 12.31, 3.23], [4.07, 14.85, 3.29], [2.81, 13.47, 4.96], [5.16, 8.52, 5.01], [2.71, 8.85, 5.5], [6.43, 11.38, 5.56], [5.15, 9.98, 7.21], [3.99, 12.52, 7.29], [6.43, 12.86, 7.79], [3.89, 7.9, 7.86], [4.0, 13.96, 9.52], [6.3, 9.01, 9.55], [3.84, 9.38, 10.06], [2.74, 11.9, 10.14], [6.35, 10.55, 11.85], [5.15, 13.04, 11.95], [5.09, 8.51, 12.2], [2.72, 13.22, 12.3], [1.72, 10.04, 13.03], [4.99, 14.36, 14.19], [7.41, 14.17, 14.69], [3.76, 11.52, 14.84], [5.03, 12.99, 16.36], [6.18, 10.48, 16.46], [3.74, 10.13, 16.91], [4.94, 7.62, 17.02], [6.21, 8.99, 18.69], [3.86, 13.94, 18.73], [6.3, 13.6, 19.23], [2.59, 11.08, 19.28], [3.87, 12.47, 20.93], [5.04, 9.93, 21.02], [2.6, 9.6, 21.52], [5.14, 14.55, 21.59], [5.04, 8.46, 23.25], [2.72, 13.43, 23.28], [5.18, 13.07, 23.78], [6.32, 10.56, 23.84], [3.71, 1.0, 12.2]]}, "run_times": ["search for forms and paths on the learned potential PET-MAD (143 atoms): 1,918 s on 16 vCPUs (Intel Xeon).", "r²SCAN relaxations of forms, paths and saddles in the DFT code, 22 runs (143 atoms): 10 to 200 s each on one H100.", "force constants on the learned potential PET-MAD, from which DFT's optimiser starts, 18 runs (143 atoms): 36 to 295 s each on 8 vCPUs (AMD EPYC, Intel Xeon).", "search for forms and paths on the learned potential PET-MAD, 14 runs (95 to 143 atoms): 3 to 325 s each on 8 vCPUs (AMD EPYC, Intel Xeon).", "r²SCAN single point, with a search for lower electronic states, in the DFT code, 16 runs (143 to 144 atoms): 30 to 43 s each on one H100.", "PBEsol stresses of the perfect crystal, for its lattice, in the DFT code (6 atoms): 76 s on 16 vCPUs (AMD EPYC).", "PBEsol single point, with a search for lower electronic states, in the DFT code, 5 runs (143 atoms): 17 to 28 s each on one H100.", "RPBE stresses of the perfect crystal, for its lattice, in the DFT code (6 atoms): 59 s on 16 vCPUs (AMD EPYC).", "RPBE single point, with a search for lower electronic states, in the DFT code, 5 runs (143 atoms): 19 to 24 s each on one H100.", "PBEsol single point, with a search for lower electronic states, in the DFT code (144 atoms): 19 s on one H200.", "RPBE single point, with a search for lower electronic states, in the DFT code (144 atoms): 22 s on one H200.", "r²SCAN relaxations of forms, paths and saddles in the DFT code, 9 runs (95 atoms): 106 to 539 s each on 8 vCPUs (AMD EPYC, AMD EPYC 9755).", "r²SCAN single point, with a search for lower electronic states, in the DFT code, 8 runs (95 to 96 atoms): 285 to 710 s each on 8 vCPUs (AMD EPYC, AMD EPYC 9755, Intel Xeon Platinum 8488C).", "PBEsol single point, with a search for lower electronic states, in the DFT code, 4 runs (95 to 96 atoms): 106 to 202 s each on 8 vCPUs (AMD EPYC, Intel Xeon).", "RPBE single point, with a search for lower electronic states, in the DFT code, 4 runs (95 to 96 atoms): 94 to 149 s each on 8 vCPUs (AMD EPYC, AMD EPYC 9755)."]}